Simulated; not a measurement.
{"formula": "CaAs2", "space_group": "Cmcm", "property": "Bader charges", "method": {"name": "r²SCAN, with Bader's analysis of the density", "program": "our DFT code", "known_error": "In our tests on over 100 crystals, our DFT code's and VASP's mean charges of an element differed by 0.01 e in the median, and by about 0.3 e at most, in perchlorates, where our DFT code's match a calculation with all the electrons."}, "notes": ["Sites are numbered by element in the order of the structure's list, and are given only where an element's atoms differ by 0.05 e or more.", "A Bader charge is not an oxidation state: in a salt it's usually smaller, and in an alloy it also counts how the atoms share the space.", "Our own script averages the atoms' charges, and gives any maximum of the density on a bond between two like atoms of a non-metal or metalloid to those atoms.", "Electrons between the atoms, as in an electride, count as an atom's unless the density has a maximum there."], "caution": "The crystal's structure or ground state is in some doubt; see the notes after the results.", "structure": {"cell": {"a": 4.211, "b": 16.757, "c": 3.814}, "sites": [["Ca", "4c", 0, 0.1126, 0.25], ["As", "4c", 0, 0.4507, 0.25], ["As", "4c", 0, 0.7445, 0.25]], "relaxed_in": "r²SCAN", "starting_structure": "a guess, made by putting other elements into another crystal's structure, and relaxing or resizing it with learned potentials"}, "values": {"mean_charges_e": {"Ca": 1.4, "As": -0.7}, "charges_of_unlike_sites_e": {"As1": -0.75, "As2": -0.65}, "mean_basin_volumes_Å3": {"Ca": 13.5, "As": 26.9}}, "ground_state": {"method": "r²SCAN", "program": "our DFT code", "energy_above_hull_meV_per_atom": 81, "magnetic_order": "none"}, "notes_on_the_results": {"notes": ["The remaining notes are on the crystal's structure and ground state.", "Another structure of this formula, one built by analogy with a form of CaSb₂, in space group P2_1/m, lies 59 meV per atom below the crystal."]}, "run_times": {"this_property": ["Our DFT code, r²SCAN single point with Bader charges (6 atoms, 630 k-points): 21 s on 4 vCPUs (Intel Xeon)."]}}